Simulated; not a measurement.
{"formula": "Rb2PoBr2Cl4", "space_group": "I4/m", "property": "band gap", "method": {"name": "HSE06, without phonons or spin–orbit coupling, but for the values that name the coupling", "program": "dft", "known_error": "We have no test against measurement on compounds of Po or At, and in our tests on 56 of Tl, Pb or Bi, HSE06 without spin–orbit coupling missed the measured gap by 0.5 eV on average, and was usually too wide."}, "notes": ["The change that spin–orbit coupling makes to the gap is from HSE06 made self-consistent with it.", "In our tests on 16 gaps under 4 eV, HSE06 with the coupling was 0.2 eV narrower than measured on average, and it can be 1 eV narrower in an ionic crystal.", "Coordinates of k are in the reciprocal axes of the conventional cell.", "The remaining notes are on the crystal's structure and ground state.", "Nearly all the compounds of Po from which the hull is built are copies of like elements' compounds, so a missing competing phase is likelier than usual."], "structure": {"cell": {"a": 7.284, "c": 10.787}, "sites": [["Rb", "4d", 0, 0.5, 0.25], ["Po", "2a", 0, 0, 0], ["Br", "4e", 0, 0, 0.2563], ["Cl", "8h", 0.2018, 0.2955, 0]], "relaxed_in": "r²SCAN+rVV10", "starting_structure": "a guess, made by putting other elements into another crystal's structure, with its cell estimated from like compounds, by learned potentials and a fit to DFT's volumes"}, "values": {"band_gap_eV": 3.65, "gap_type": "indirect", "valence_top_at": "zone-boundary point k = (0, 0, 1)", "conduction_bottom_at": "zone-boundary point k = (0.5, 0, 0.5)", "least_direct_gap_eV": 4.0, "least_direct_gap_at": "zone-boundary point k = (0.5, 0, 0.5)", "band_gap_with_spin_orbit_eV": 2.62, "least_direct_gap_with_spin_orbit_eV": 2.98}, "ground_state": {"method": "r²SCAN+rVV10", "program": "dft", "energy_above_hull_meV_per_atom": 0, "band_gap_eV": 3.19, "band_gap_with_spin_orbit_eV": 2.21, "magnetic_order": "none"}, "run_times": {"this_property": ["HSE06 single point with band energies, 2 runs (9 atoms, 16 k-points): 14 s (bands at 1 k-point) and 15 s (bands at 2 k-points) on 16 vCPUs (Intel Xeon).", "HSE06+SOC single point with band energies (9 atoms, 16 k-points, bands at 1 k-point): 1.7 min on 16 vCPUs (Intel Xeon).", "Together these used 35 vCPU-minutes."]}}